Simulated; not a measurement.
{"series": "Thermal ALD from Rh(C2H4)2(acac) and H2", "what_changes": "the film or its face", "about": "These values are gathered from the members' own records, and the series may have further members that aren't given here. A pair of members is compared in the methods that have both. The methods disagree on it if two put it in opposite orders, each by more than any stated margin, and it's otherwise too close to tell if one is within that margin. Signs are counted likewise. A percentage is null where the mean size is within the margin. Agreement between methods doesn't show that they're right.", "quantities": [{"quantity": "the lowest temperature at which the film grows, limited or not, in K", "methods_and_checks": ["Our own mean-field simulations of thermal ALD on one face of the film, every 25 °C from 50 to 650 °C, with rate constants from plane-wave DFT: rev-vdW-DF2's structures and vibrations, and each functional's single points. Doses are 10 Pa of the precursor for 2 s and 100 Pa of each co-reactant for 10 s. optB88-vdW is close kin to rev-vdW-DF2, and RPBE has no dispersion, which can give a molecule a false barrier to landing. The model has only the film's own surface and buries free carbon only where a quantity says so, so it can miss the decomposition that ends a real window. It assumes that by-products never return, so that an uphill cycle can run, that a dose of Si or B limits itself, and that just one layer of a compound film can react in a cycle, and mixes freely. It also assumes that H and a co-reactant's own species don't crowd the precursor's, though in DFT's layers they do. Many windows rest on that, so a note gives rev-vdW-DF2's value with shared crowding where it differs. Each cycle has its own list of steps, whose choice can change a carbon-bearing precursor's growth hundreds of times, and decide whether there is any. A full layer can jam, since a step's products need their whole size in it, which can give a false lack of growth. Growth can be very sensitive to those sizes: making one residue 7% smaller cut one cycle's a hundredfold, and giving fragments that differ only in H their own sizes, in place of one, moved some onsets by over 200 K, in several functionals alike. Growth counts as the film's where it's near its composition, the precursor doesn't go on depositing with its residues, and no one foreign solid stays favoured, with over one atom a nm² of its foreign elements on the face, through all the doses (in unlimited growth, the precursor's) of the last cycle, or of most of the last ones where they swing. One usually is after some dose, so a real film may be impure. Growth doesn't count as self-limited where a longer dose of the precursor, or of a co-reactant with Al or Zn, was found to raise the deposit steeply, to several layers. All four functionals put every checked deposition from a halide, a carbonyl or RuO4 too far uphill, by about half of its enthalpy's mean size, so a lack of growth, or etching, may be false even where they agree. This model missed our pass mark against published processes (70% of each outcome right, and temperatures within 50 K, better than guessing their median and 75% in order). So did an earlier version, whose cases guided its changes. It ran at its own doses, on flat faces, and is fitted to no case, but wasn't built blind to any. Growth counted, self-limited or not, at any temperature that the paper tried, unless one foreign solid stayed favoured. The figures are rev-vdW-DF2's. Its new cases are too few for a pass. Of 6 processes that grew the metal, it grew it in 3, but all of those are just old cases with one more dose. In 6 that grew an oxide or a nitride, it grew no metal, but nothing else either. For 7 precursors, its temperatures of decomposition were a mean 219 K from the published ones (42% of the absolute temperature; +162 K with its sign), or 120 K (23%; +40 K) if their carbon can become graphite, against 85 K for guessing their median. Many of the published ones are only upper bounds, and one is disputed. On the old cases, which are no test of the changes, it grew the metal in 19 of the 24 that did (RPBE in 4, and rev-vdW-DF2 in 2 if every adsorbate crowds every other), and wrongly in 3 of the 11 that didn't. It was off by 78 K (16%; +58 K) in 18 lowest reported temperatures of growth, against 47 K for guessing, and by 267 K (50%; +255 K) in 8 of decomposition, or 126 K (24%; +37 K) with graphite, against 86 K. Temperatures outside 50 to 650 °C count as those ends, and without graphite 9 of the 15 precursors didn't decompose below 650 °C. Most of the processes that grew the metal burn the ligands of Ru, Rh or Ir, and none confirms the model's growth from a chloride, or of a silicide or an aluminide. The model also missed our pass mark on published processes for Co, Cu, Ni, Pt, W and four nitrides, with no silicide or aluminide among them. They were listed beforehand, but the model was then changed after runs on closely related cycles, and a few weren't calculated. In rev-vdW-DF2 it grew the metal in 13 of 15 that did (7 if every adsorbate crowds every other, and 4 in RPBE), though two of those were only a Cu precursor's own decomposition. The count stayed at 13 until more of nitrogen's steps were added, which made it 14, but that came after these results had been seen, so the gain is no test. It grew the metal in just 2 of 12 more that had been set aside as poorer tests. It grew a conducting nitride in 2 of 10 that did, and only from 450 °C. Of 28 that gave an oxide, another nitride or nothing, it wrongly grew the conductor in 11 (4 with that crowding), and nothing in 14. With O₂ or O₃ as the only co-reactant, all 12 processes of Co, Cu, Ni and W really gave oxides, but it gave the metal in 7. It was off by a mean 122 K (23% of the absolute temperature; +89 K with its sign) in 11 lowest reported temperatures of growth, most of all on the nitrides, against 79 K for guessing their median. In 11 temperatures of decomposition, many only bounds and none on Cu or Ni, it was off by 264 K (51%; +264 K), or 135 K (26%; +84 K) with graphite, against 66 K. Those figures count as 650 °C the 2 that didn't grow below that, and the 7 that didn't decompose (1 with graphite)."], "members": [{"member": "Rh(100)", "note": "None up to 923 K in optB88-vdW and RPBE. With shared crowding, none. The cycles already deposit from 448 K in optB88-vdW (solid C), and only the favouring of that solid keeps this from counting. How much of it would form wasn't calculated. At 275 °C rev-vdW-DF2 favours solid C after Rh(C2H4)2(acac), by 0.66 eV an atom. The model keeps such atoms on top, for another dose to remove, so a real film may be less pure, or that solid. The precursor's carbon has no sink in the model's main runs, so any that stays shuts the face, and limits the growth by assumption. A lack of deposition by the precursor alone, or a window's upper end, is therefore no sign that it's stable. In the other limit, if its carbon can also become graphite with no barrier, which may be too easy, the precursor alone first goes on depositing at 175 °C in rev-vdW-DF2. Only bare C atoms and chains become graphite, so any other fragments can jam the face, and delay that by over 100 K.", "rev-vdW-DF2": 498.0, "r²SCAN+rVV10": 473.0}, {"member": "Rh(111)", "note": "None up to 923 K in RPBE. The cycles already deposit from 423 K in rev-vdW-DF2 (solid C) and 398 K in optB88-vdW (solid C), and only the favouring of that solid keeps this from counting. How much of it would form wasn't calculated. At 300 °C rev-vdW-DF2 favours solid C after Rh(C2H4)2(acac), by 1.05 eV an atom. The model keeps such atoms on top, for another dose to remove, so a real film may be less pure, or that solid. The precursor's carbon has no sink in the model's main runs, so any that stays shuts the face, and limits the growth by assumption. A lack of deposition by the precursor alone, or a window's upper end, is therefore no sign that it's stable. In the other limit, if its carbon can also become graphite with no barrier, which may be too easy, the precursor alone first goes on depositing at 150 °C in rev-vdW-DF2. Only bare C atoms and chains become graphite, so any other fragments can jam the face, and delay that by over 100 K.", "rev-vdW-DF2": 473.0, "r²SCAN+rVV10": 448.0, "optB88-vdW": 448.0}, {"member": "Rh(211)", "note": "None up to 923 K in RPBE. With shared crowding, 448 K. The cycles already deposit from 398 K in rev-vdW-DF2 (solid C) and 398 K in optB88-vdW (solid C), and only the favouring of that solid keeps this from counting. How much of it would form wasn't calculated. At 275 °C rev-vdW-DF2 favours solid C after Rh(C2H4)2(acac), by 0.89 eV an atom. The model keeps such atoms on top, for another dose to remove, so a real film may be less pure, or that solid. In the model all sites are alike, and each fragment and top has the best place that was found, so on this face every site can act as the step's edge, and the terraces have no paths of their own. The precursor's carbon has no sink in the model's main runs, so any that stays shuts the face, and limits the growth by assumption. A lack of deposition by the precursor alone, or a window's upper end, is therefore no sign that it's stable. In the other limit, if its carbon can also become graphite with no barrier, which may be too easy, the precursor alone first goes on depositing at 150 °C in rev-vdW-DF2. Only bare C atoms and chains become graphite, so any other fragments can jam the face, and delay that by over 100 K. At 100 °C in optB88-vdW the cycles don't settle, but swing, and their mean is given. Such swings need the model's uniform layer, and may not be real. Near or below the simulated amounts of C*, DFT's layers rebuild the face or react, so their saturation is unsure, and a real face may go on reacting.", "rev-vdW-DF2": 423.0, "r²SCAN+rVV10": 348.0, "optB88-vdW": 448.0}], "agreement": {"margin": 25.0, "all methods": {"on_each_member's_sign": {"agree": 3, "disagree": 0}, "on_each_pair's_order": {"agree": 1, "disagree": 0, "too_close_to_tell": 2}}, "r²SCAN+rVV10 against rev-vdW-DF2": {"on_each_member's_sign": {"agree": 3, "disagree": 0}, "on_each_pair's_order": {"agree": 2, "disagree": 0, "too_close_to_tell": 1}, "mean_difference": -41.7, "mean_absolute_difference_as_percent_of_the_mean_size": 9.0, "mean_absolute_difference_in_changes_between_members_as_percent_of_their_mean_size": 66.7}, "optB88-vdW against rev-vdW-DF2": {"on_each_member's_sign": {"agree": 2, "disagree": 0}, "on_each_pair's_order": {"agree": 0, "disagree": 0, "too_close_to_tell": 1}, "mean_difference": 0.0, "mean_absolute_difference_as_percent_of_the_mean_size": 5.6, "mean_absolute_difference_in_changes_between_members_as_percent_of_their_mean_size": 100.0}}}, {"quantity": "the lowest temperature at which one dose of the precursor by itself leaves a C atom a nm² in broken ligands, in K", "methods_and_checks": ["Our own mean-field simulations of thermal ALD on one face of the film, every 25 °C from 50 to 650 °C, with rate constants from plane-wave DFT: rev-vdW-DF2's structures and vibrations, and each functional's single points. Doses are 10 Pa of the precursor for 2 s and 100 Pa of each co-reactant for 10 s. optB88-vdW is close kin to rev-vdW-DF2, and RPBE has no dispersion, which can give a molecule a false barrier to landing. The model has only the film's own surface and buries free carbon only where a quantity says so, so it can miss the decomposition that ends a real window. It assumes that by-products never return, so that an uphill cycle can run, that a dose of Si or B limits itself, and that just one layer of a compound film can react in a cycle, and mixes freely. It also assumes that H and a co-reactant's own species don't crowd the precursor's, though in DFT's layers they do. Many windows rest on that, so a note gives rev-vdW-DF2's value with shared crowding where it differs. Each cycle has its own list of steps, whose choice can change a carbon-bearing precursor's growth hundreds of times, and decide whether there is any. A full layer can jam, since a step's products need their whole size in it, which can give a false lack of growth. Growth can be very sensitive to those sizes: making one residue 7% smaller cut one cycle's a hundredfold, and giving fragments that differ only in H their own sizes, in place of one, moved some onsets by over 200 K, in several functionals alike. Growth counts as the film's where it's near its composition, the precursor doesn't go on depositing with its residues, and no one foreign solid stays favoured, with over one atom a nm² of its foreign elements on the face, through all the doses (in unlimited growth, the precursor's) of the last cycle, or of most of the last ones where they swing. One usually is after some dose, so a real film may be impure. Growth doesn't count as self-limited where a longer dose of the precursor, or of a co-reactant with Al or Zn, was found to raise the deposit steeply, to several layers. All four functionals put every checked deposition from a halide, a carbonyl or RuO4 too far uphill, by about half of its enthalpy's mean size, so a lack of growth, or etching, may be false even where they agree. This model missed our pass mark against published processes (70% of each outcome right, and temperatures within 50 K, better than guessing their median and 75% in order). So did an earlier version, whose cases guided its changes. It ran at its own doses, on flat faces, and is fitted to no case, but wasn't built blind to any. Growth counted, self-limited or not, at any temperature that the paper tried, unless one foreign solid stayed favoured. The figures are rev-vdW-DF2's. Its new cases are too few for a pass. Of 6 processes that grew the metal, it grew it in 3, but all of those are just old cases with one more dose. In 6 that grew an oxide or a nitride, it grew no metal, but nothing else either. For 7 precursors, its temperatures of decomposition were a mean 219 K from the published ones (42% of the absolute temperature; +162 K with its sign), or 120 K (23%; +40 K) if their carbon can become graphite, against 85 K for guessing their median. Many of the published ones are only upper bounds, and one is disputed. On the old cases, which are no test of the changes, it grew the metal in 19 of the 24 that did (RPBE in 4, and rev-vdW-DF2 in 2 if every adsorbate crowds every other), and wrongly in 3 of the 11 that didn't. It was off by 78 K (16%; +58 K) in 18 lowest reported temperatures of growth, against 47 K for guessing, and by 267 K (50%; +255 K) in 8 of decomposition, or 126 K (24%; +37 K) with graphite, against 86 K. Temperatures outside 50 to 650 °C count as those ends, and without graphite 9 of the 15 precursors didn't decompose below 650 °C. Most of the processes that grew the metal burn the ligands of Ru, Rh or Ir, and none confirms the model's growth from a chloride, or of a silicide or an aluminide. The model also missed our pass mark on published processes for Co, Cu, Ni, Pt, W and four nitrides, with no silicide or aluminide among them. They were listed beforehand, but the model was then changed after runs on closely related cycles, and a few weren't calculated. In rev-vdW-DF2 it grew the metal in 13 of 15 that did (7 if every adsorbate crowds every other, and 4 in RPBE), though two of those were only a Cu precursor's own decomposition. The count stayed at 13 until more of nitrogen's steps were added, which made it 14, but that came after these results had been seen, so the gain is no test. It grew the metal in just 2 of 12 more that had been set aside as poorer tests. It grew a conducting nitride in 2 of 10 that did, and only from 450 °C. Of 28 that gave an oxide, another nitride or nothing, it wrongly grew the conductor in 11 (4 with that crowding), and nothing in 14. With O₂ or O₃ as the only co-reactant, all 12 processes of Co, Cu, Ni and W really gave oxides, but it gave the metal in 7. It was off by a mean 122 K (23% of the absolute temperature; +89 K with its sign) in 11 lowest reported temperatures of growth, most of all on the nitrides, against 79 K for guessing their median. In 11 temperatures of decomposition, many only bounds and none on Cu or Ni, it was off by 264 K (51%; +264 K), or 135 K (26%; +84 K) with graphite, against 66 K. Those figures count as 650 °C the 2 that didn't grow below that, and the 7 that didn't decompose (1 with graphite)."], "members": [{"member": "Rh(100)", "note": "None up to 923 K in RPBE. Perhaps lower in rev-vdW-DF2, r²SCAN+rVV10 and optB88-vdW. The precursor's carbon has no sink in the model's main runs, so any that stays shuts the face, and limits the growth by assumption. A lack of deposition by the precursor alone, or a window's upper end, is therefore no sign that it's stable. In the other limit, if its carbon can also become graphite with no barrier, which may be too easy, the precursor alone first goes on depositing at 175 °C in rev-vdW-DF2. Only bare C atoms and chains become graphite, so any other fragments can jam the face, and delay that by over 100 K.", "rev-vdW-DF2": 323.0, "r²SCAN+rVV10": 323.0, "optB88-vdW": 323.0}, {"member": "Rh(111)", "note": "None up to 923 K in RPBE. Perhaps lower in rev-vdW-DF2, r²SCAN+rVV10 and optB88-vdW. The precursor's carbon has no sink in the model's main runs, so any that stays shuts the face, and limits the growth by assumption. A lack of deposition by the precursor alone, or a window's upper end, is therefore no sign that it's stable. In the other limit, if its carbon can also become graphite with no barrier, which may be too easy, the precursor alone first goes on depositing at 150 °C in rev-vdW-DF2. Only bare C atoms and chains become graphite, so any other fragments can jam the face, and delay that by over 100 K.", "rev-vdW-DF2": 323.0, "r²SCAN+rVV10": 323.0, "optB88-vdW": 323.0}, {"member": "Rh(211)", "note": "None up to 923 K in RPBE. Perhaps lower in rev-vdW-DF2, r²SCAN+rVV10 and optB88-vdW. In the model all sites are alike, and each fragment and top has the best place that was found, so on this face every site can act as the step's edge, and the terraces have no paths of their own. The precursor's carbon has no sink in the model's main runs, so any that stays shuts the face, and limits the growth by assumption. A lack of deposition by the precursor alone, or a window's upper end, is therefore no sign that it's stable. In the other limit, if its carbon can also become graphite with no barrier, which may be too easy, the precursor alone first goes on depositing at 150 °C in rev-vdW-DF2. Only bare C atoms and chains become graphite, so any other fragments can jam the face, and delay that by over 100 K. Near or below the simulated amounts of C*, DFT's layers rebuild the face or react, so their saturation is unsure, and a real face may go on reacting.", "rev-vdW-DF2": 323.0, "r²SCAN+rVV10": 323.0, "optB88-vdW": 323.0}], "agreement": {"margin": 25.0, "all methods": {"on_each_member's_sign": {"agree": 3, "disagree": 0}, "on_each_pair's_order": {"agree": 0, "disagree": 0, "too_close_to_tell": 3}}, "r²SCAN+rVV10 against rev-vdW-DF2": {"on_each_member's_sign": {"agree": 3, "disagree": 0}, "on_each_pair's_order": {"agree": 0, "disagree": 0, "too_close_to_tell": 3}, "mean_difference": 0.0, "mean_absolute_difference_as_percent_of_the_mean_size": 0.0, "mean_absolute_difference_in_changes_between_members_as_percent_of_their_mean_size": null}, "optB88-vdW against rev-vdW-DF2": {"on_each_member's_sign": {"agree": 3, "disagree": 0}, "on_each_pair's_order": {"agree": 0, "disagree": 0, "too_close_to_tell": 3}, "mean_difference": 0.0, "mean_absolute_difference_as_percent_of_the_mean_size": 0.0, "mean_absolute_difference_in_changes_between_members_as_percent_of_their_mean_size": null}}}, {"quantity": "the lowest temperature at which the precursor by itself goes on depositing if its carbon can also become graphite with no barrier, in K", "methods_and_checks": ["Our own mean-field simulations of thermal ALD on one face of the film, every 25 °C from 50 to 650 °C, with rate constants from plane-wave DFT: rev-vdW-DF2's structures and vibrations, and each functional's single points. Doses are 10 Pa of the precursor for 2 s and 100 Pa of each co-reactant for 10 s. optB88-vdW is close kin to rev-vdW-DF2, and RPBE has no dispersion, which can give a molecule a false barrier to landing. The model has only the film's own surface and buries free carbon only where a quantity says so, so it can miss the decomposition that ends a real window. It assumes that by-products never return, so that an uphill cycle can run, that a dose of Si or B limits itself, and that just one layer of a compound film can react in a cycle, and mixes freely. It also assumes that H and a co-reactant's own species don't crowd the precursor's, though in DFT's layers they do. Many windows rest on that, so a note gives rev-vdW-DF2's value with shared crowding where it differs. Each cycle has its own list of steps, whose choice can change a carbon-bearing precursor's growth hundreds of times, and decide whether there is any. A full layer can jam, since a step's products need their whole size in it, which can give a false lack of growth. Growth can be very sensitive to those sizes: making one residue 7% smaller cut one cycle's a hundredfold, and giving fragments that differ only in H their own sizes, in place of one, moved some onsets by over 200 K, in several functionals alike. Growth counts as the film's where it's near its composition, the precursor doesn't go on depositing with its residues, and no one foreign solid stays favoured, with over one atom a nm² of its foreign elements on the face, through all the doses (in unlimited growth, the precursor's) of the last cycle, or of most of the last ones where they swing. One usually is after some dose, so a real film may be impure. Growth doesn't count as self-limited where a longer dose of the precursor, or of a co-reactant with Al or Zn, was found to raise the deposit steeply, to several layers. All four functionals put every checked deposition from a halide, a carbonyl or RuO4 too far uphill, by about half of its enthalpy's mean size, so a lack of growth, or etching, may be false even where they agree. This model missed our pass mark against published processes (70% of each outcome right, and temperatures within 50 K, better than guessing their median and 75% in order). So did an earlier version, whose cases guided its changes. It ran at its own doses, on flat faces, and is fitted to no case, but wasn't built blind to any. Growth counted, self-limited or not, at any temperature that the paper tried, unless one foreign solid stayed favoured. The figures are rev-vdW-DF2's. Its new cases are too few for a pass. Of 6 processes that grew the metal, it grew it in 3, but all of those are just old cases with one more dose. In 6 that grew an oxide or a nitride, it grew no metal, but nothing else either. For 7 precursors, its temperatures of decomposition were a mean 219 K from the published ones (42% of the absolute temperature; +162 K with its sign), or 120 K (23%; +40 K) if their carbon can become graphite, against 85 K for guessing their median. Many of the published ones are only upper bounds, and one is disputed. On the old cases, which are no test of the changes, it grew the metal in 19 of the 24 that did (RPBE in 4, and rev-vdW-DF2 in 2 if every adsorbate crowds every other), and wrongly in 3 of the 11 that didn't. It was off by 78 K (16%; +58 K) in 18 lowest reported temperatures of growth, against 47 K for guessing, and by 267 K (50%; +255 K) in 8 of decomposition, or 126 K (24%; +37 K) with graphite, against 86 K. Temperatures outside 50 to 650 °C count as those ends, and without graphite 9 of the 15 precursors didn't decompose below 650 °C. Most of the processes that grew the metal burn the ligands of Ru, Rh or Ir, and none confirms the model's growth from a chloride, or of a silicide or an aluminide. The model also missed our pass mark on published processes for Co, Cu, Ni, Pt, W and four nitrides, with no silicide or aluminide among them. They were listed beforehand, but the model was then changed after runs on closely related cycles, and a few weren't calculated. In rev-vdW-DF2 it grew the metal in 13 of 15 that did (7 if every adsorbate crowds every other, and 4 in RPBE), though two of those were only a Cu precursor's own decomposition. The count stayed at 13 until more of nitrogen's steps were added, which made it 14, but that came after these results had been seen, so the gain is no test. It grew the metal in just 2 of 12 more that had been set aside as poorer tests. It grew a conducting nitride in 2 of 10 that did, and only from 450 °C. Of 28 that gave an oxide, another nitride or nothing, it wrongly grew the conductor in 11 (4 with that crowding), and nothing in 14. With O₂ or O₃ as the only co-reactant, all 12 processes of Co, Cu, Ni and W really gave oxides, but it gave the metal in 7. It was off by a mean 122 K (23% of the absolute temperature; +89 K with its sign) in 11 lowest reported temperatures of growth, most of all on the nitrides, against 79 K for guessing their median. In 11 temperatures of decomposition, many only bounds and none on Cu or Ni, it was off by 264 K (51%; +264 K), or 135 K (26%; +84 K) with graphite, against 66 K. Those figures count as 650 °C the 2 that didn't grow below that, and the 7 that didn't decompose (1 with graphite)."], "members": [{"member": "Rh(100)", "note": "No temperature can be given in RPBE. The precursor's carbon has no sink in the model's main runs, so any that stays shuts the face, and limits the growth by assumption. A lack of deposition by the precursor alone, or a window's upper end, is therefore no sign that it's stable. In the other limit, if its carbon can also become graphite with no barrier, which may be too easy, the precursor alone first goes on depositing at 175 °C in rev-vdW-DF2. Only bare C atoms and chains become graphite, so any other fragments can jam the face, and delay that by over 100 K.", "rev-vdW-DF2": 448.0, "r²SCAN+rVV10": 473.0, "optB88-vdW": 423.0}, {"member": "Rh(111)", "note": "No temperature can be given in RPBE. The precursor's carbon has no sink in the model's main runs, so any that stays shuts the face, and limits the growth by assumption. A lack of deposition by the precursor alone, or a window's upper end, is therefore no sign that it's stable. In the other limit, if its carbon can also become graphite with no barrier, which may be too easy, the precursor alone first goes on depositing at 150 °C in rev-vdW-DF2. Only bare C atoms and chains become graphite, so any other fragments can jam the face, and delay that by over 100 K.", "rev-vdW-DF2": 423.0, "r²SCAN+rVV10": 448.0, "optB88-vdW": 423.0}, {"member": "Rh(211)", "note": "No temperature can be given in RPBE. In the model all sites are alike, and each fragment and top has the best place that was found, so on this face every site can act as the step's edge, and the terraces have no paths of their own. The precursor's carbon has no sink in the model's main runs, so any that stays shuts the face, and limits the growth by assumption. A lack of deposition by the precursor alone, or a window's upper end, is therefore no sign that it's stable. In the other limit, if its carbon can also become graphite with no barrier, which may be too easy, the precursor alone first goes on depositing at 150 °C in rev-vdW-DF2. Only bare C atoms and chains become graphite, so any other fragments can jam the face, and delay that by over 100 K. Near or below the simulated amounts of C*, DFT's layers rebuild the face or react, so their saturation is unsure, and a real face may go on reacting.", "rev-vdW-DF2": 423.0, "r²SCAN+rVV10": 448.0, "optB88-vdW": 423.0}], "agreement": {"margin": 25.0, "all methods": {"on_each_member's_sign": {"agree": 3, "disagree": 0}, "on_each_pair's_order": {"agree": 0, "disagree": 0, "too_close_to_tell": 3}}, "r²SCAN+rVV10 against rev-vdW-DF2": {"on_each_member's_sign": {"agree": 3, "disagree": 0}, "on_each_pair's_order": {"agree": 0, "disagree": 0, "too_close_to_tell": 3}, "mean_difference": 25.0, "mean_absolute_difference_as_percent_of_the_mean_size": 5.8, "mean_absolute_difference_in_changes_between_members_as_percent_of_their_mean_size": null}, "optB88-vdW against rev-vdW-DF2": {"on_each_member's_sign": {"agree": 3, "disagree": 0}, "on_each_pair's_order": {"agree": 0, "disagree": 0, "too_close_to_tell": 3}, "mean_difference": -8.33, "mean_absolute_difference_as_percent_of_the_mean_size": 1.9, "mean_absolute_difference_in_changes_between_members_as_percent_of_their_mean_size": null}}}, {"quantity": "the width of the film's window of self-limited growth up to 400 °C, in K (25 for each temperature in it)", "methods_and_checks": ["Our own mean-field simulations of thermal ALD on one face of the film, every 25 °C from 50 to 650 °C, with rate constants from plane-wave DFT: rev-vdW-DF2's structures and vibrations, and each functional's single points. Doses are 10 Pa of the precursor for 2 s and 100 Pa of each co-reactant for 10 s. optB88-vdW is close kin to rev-vdW-DF2, and RPBE has no dispersion, which can give a molecule a false barrier to landing. The model has only the film's own surface and buries free carbon only where a quantity says so, so it can miss the decomposition that ends a real window. It assumes that by-products never return, so that an uphill cycle can run, that a dose of Si or B limits itself, and that just one layer of a compound film can react in a cycle, and mixes freely. It also assumes that H and a co-reactant's own species don't crowd the precursor's, though in DFT's layers they do. Many windows rest on that, so a note gives rev-vdW-DF2's value with shared crowding where it differs. Each cycle has its own list of steps, whose choice can change a carbon-bearing precursor's growth hundreds of times, and decide whether there is any. A full layer can jam, since a step's products need their whole size in it, which can give a false lack of growth. Growth can be very sensitive to those sizes: making one residue 7% smaller cut one cycle's a hundredfold, and giving fragments that differ only in H their own sizes, in place of one, moved some onsets by over 200 K, in several functionals alike. Growth counts as the film's where it's near its composition, the precursor doesn't go on depositing with its residues, and no one foreign solid stays favoured, with over one atom a nm² of its foreign elements on the face, through all the doses (in unlimited growth, the precursor's) of the last cycle, or of most of the last ones where they swing. One usually is after some dose, so a real film may be impure. Growth doesn't count as self-limited where a longer dose of the precursor, or of a co-reactant with Al or Zn, was found to raise the deposit steeply, to several layers. All four functionals put every checked deposition from a halide, a carbonyl or RuO4 too far uphill, by about half of its enthalpy's mean size, so a lack of growth, or etching, may be false even where they agree. This model missed our pass mark against published processes (70% of each outcome right, and temperatures within 50 K, better than guessing their median and 75% in order). So did an earlier version, whose cases guided its changes. It ran at its own doses, on flat faces, and is fitted to no case, but wasn't built blind to any. Growth counted, self-limited or not, at any temperature that the paper tried, unless one foreign solid stayed favoured. The figures are rev-vdW-DF2's. Its new cases are too few for a pass. Of 6 processes that grew the metal, it grew it in 3, but all of those are just old cases with one more dose. In 6 that grew an oxide or a nitride, it grew no metal, but nothing else either. For 7 precursors, its temperatures of decomposition were a mean 219 K from the published ones (42% of the absolute temperature; +162 K with its sign), or 120 K (23%; +40 K) if their carbon can become graphite, against 85 K for guessing their median. Many of the published ones are only upper bounds, and one is disputed. On the old cases, which are no test of the changes, it grew the metal in 19 of the 24 that did (RPBE in 4, and rev-vdW-DF2 in 2 if every adsorbate crowds every other), and wrongly in 3 of the 11 that didn't. It was off by 78 K (16%; +58 K) in 18 lowest reported temperatures of growth, against 47 K for guessing, and by 267 K (50%; +255 K) in 8 of decomposition, or 126 K (24%; +37 K) with graphite, against 86 K. Temperatures outside 50 to 650 °C count as those ends, and without graphite 9 of the 15 precursors didn't decompose below 650 °C. Most of the processes that grew the metal burn the ligands of Ru, Rh or Ir, and none confirms the model's growth from a chloride, or of a silicide or an aluminide. The model also missed our pass mark on published processes for Co, Cu, Ni, Pt, W and four nitrides, with no silicide or aluminide among them. They were listed beforehand, but the model was then changed after runs on closely related cycles, and a few weren't calculated. In rev-vdW-DF2 it grew the metal in 13 of 15 that did (7 if every adsorbate crowds every other, and 4 in RPBE), though two of those were only a Cu precursor's own decomposition. The count stayed at 13 until more of nitrogen's steps were added, which made it 14, but that came after these results had been seen, so the gain is no test. It grew the metal in just 2 of 12 more that had been set aside as poorer tests. It grew a conducting nitride in 2 of 10 that did, and only from 450 °C. Of 28 that gave an oxide, another nitride or nothing, it wrongly grew the conductor in 11 (4 with that crowding), and nothing in 14. With O₂ or O₃ as the only co-reactant, all 12 processes of Co, Cu, Ni and W really gave oxides, but it gave the metal in 7. It was off by a mean 122 K (23% of the absolute temperature; +89 K with its sign) in 11 lowest reported temperatures of growth, most of all on the nitrides, against 79 K for guessing their median. In 11 temperatures of decomposition, many only bounds and none on Cu or Ni, it was off by 264 K (51%; +264 K), or 135 K (26%; +84 K) with graphite, against 66 K. Those figures count as 650 °C the 2 that didn't grow below that, and the 7 that didn't decompose (1 with graphite)."], "members": [{"member": "Rh(100)", "note": "With shared crowding, 0 K. The precursor's own deposition leaves 0 K of rev-vdW-DF2's window if its carbon can also become graphite with no barrier. At 275 °C rev-vdW-DF2 favours solid C after Rh(C2H4)2(acac), by 0.66 eV an atom. The model keeps such atoms on top, for another dose to remove, so a real film may be less pure, or that solid. The precursor's carbon has no sink in the model's main runs, so any that stays shuts the face, and limits the growth by assumption. A lack of deposition by the precursor alone, or a window's upper end, is therefore no sign that it's stable. In the other limit, if its carbon can also become graphite with no barrier, which may be too easy, the precursor alone first goes on depositing at 175 °C in rev-vdW-DF2. Only bare C atoms and chains become graphite, so any other fragments can jam the face, and delay that by over 100 K.", "rev-vdW-DF2": 100.0, "r²SCAN+rVV10": 225.0, "optB88-vdW": 0.0, "RPBE": 0.0}, {"member": "Rh(111)", "note": "The precursor's own deposition leaves 0 K of rev-vdW-DF2's window if its carbon can also become graphite with no barrier. At 300 °C rev-vdW-DF2 favours solid C after Rh(C2H4)2(acac), by 1.05 eV an atom. The model keeps such atoms on top, for another dose to remove, so a real film may be less pure, or that solid. The precursor's carbon has no sink in the model's main runs, so any that stays shuts the face, and limits the growth by assumption. A lack of deposition by the precursor alone, or a window's upper end, is therefore no sign that it's stable. In the other limit, if its carbon can also become graphite with no barrier, which may be too easy, the precursor alone first goes on depositing at 150 °C in rev-vdW-DF2. Only bare C atoms and chains become graphite, so any other fragments can jam the face, and delay that by over 100 K.", "rev-vdW-DF2": 225.0, "r²SCAN+rVV10": 250.0, "optB88-vdW": 250.0, "RPBE": 0.0}, {"member": "Rh(211)", "note": "With shared crowding, 250 K. The precursor's own deposition leaves 0 K of rev-vdW-DF2's window if its carbon can also become graphite with no barrier. At 275 °C rev-vdW-DF2 favours solid C after Rh(C2H4)2(acac), by 0.89 eV an atom. The model keeps such atoms on top, for another dose to remove, so a real film may be less pure, or that solid. In the model all sites are alike, and each fragment and top has the best place that was found, so on this face every site can act as the step's edge, and the terraces have no paths of their own. The precursor's carbon has no sink in the model's main runs, so any that stays shuts the face, and limits the growth by assumption. A lack of deposition by the precursor alone, or a window's upper end, is therefore no sign that it's stable. In the other limit, if its carbon can also become graphite with no barrier, which may be too easy, the precursor alone first goes on depositing at 150 °C in rev-vdW-DF2. Only bare C atoms and chains become graphite, so any other fragments can jam the face, and delay that by over 100 K. At 100 °C in optB88-vdW the cycles don't settle, but swing, and their mean is given. Such swings need the model's uniform layer, and may not be real. Near or below the simulated amounts of C*, DFT's layers rebuild the face or react, so their saturation is unsure, and a real face may go on reacting.", "rev-vdW-DF2": 275.0, "r²SCAN+rVV10": 275.0, "optB88-vdW": 250.0, "RPBE": 0.0}], "agreement": {"margin": 25.0, "all methods but RPBE": {"on_each_member's_sign": {"agree": 2, "disagree": 0, "too_close_to_tell": 1}, "on_each_pair's_order": {"agree": 1, "disagree": 0, "too_close_to_tell": 2}}, "all methods": {"on_each_member's_sign": {"agree": 0, "disagree": 0, "too_close_to_tell": 3}, "on_each_pair's_order": {"agree": 0, "disagree": 0, "too_close_to_tell": 3}}, "r²SCAN+rVV10 against rev-vdW-DF2": {"on_each_member's_sign": {"agree": 3, "disagree": 0}, "on_each_pair's_order": {"agree": 1, "disagree": 0, "too_close_to_tell": 2}, "mean_difference": 50.0, "mean_absolute_difference_as_percent_of_the_mean_size": 25.0, "mean_absolute_difference_in_changes_between_members_as_percent_of_their_mean_size": 71.4}, "optB88-vdW against rev-vdW-DF2": {"on_each_member's_sign": {"agree": 2, "disagree": 0, "too_close_to_tell": 1}, "on_each_pair's_order": {"agree": 2, "disagree": 0, "too_close_to_tell": 1}, "mean_difference": -33.3, "mean_absolute_difference_as_percent_of_the_mean_size": 25.0, "mean_absolute_difference_in_changes_between_members_as_percent_of_their_mean_size": 71.4}, "RPBE against rev-vdW-DF2": {"on_each_member's_sign": {"agree": 0, "disagree": 0, "too_close_to_tell": 3}, "on_each_pair's_order": {"agree": 0, "disagree": 0, "too_close_to_tell": 3}, "mean_difference": -200.0, "mean_absolute_difference_as_percent_of_the_mean_size": 100.0, "mean_absolute_difference_in_changes_between_members_as_percent_of_their_mean_size": 100.0}}}]}